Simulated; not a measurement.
{"series": "Ag at the grain boundaries of Ru (hcp)", "what_changes": "the boundary", "about": "These values are gathered from the members' own records, and the series may have further members that aren't given here. A pair of members is compared in the methods that have both. The methods disagree on it if two put it in opposite orders, each by more than any stated margin, and it's otherwise too close to tell if one is within that margin. Signs are counted likewise. A percentage is null where the mean size is within the margin. Agreement between methods doesn't show that they're right.", "quantities": [{"quantity": "segregation energy, in eV: the guest's lowest form at the boundary less its lowest in the bulk, so negative where it's bound", "methods_and_checks": ["r²SCAN relaxations, from a learned potential's search, with the other methods as single points on those structures, scaled to their own lattices. They're at 0 K, with one guest in a small periodic cell. In our tests on 14 cases in metals, twice the area moved the lowest segregation energy by 0.04 eV on average (6% of the mean size, and at most 0.20 eV), and the change in the work of separation by 0.05 eV on average (5% of the mean size, and at most 0.39 eV). Harder searches on other potentials found a form over 0.05 eV lower, in the bulk or at the boundary, in none of 40 random cases, and on the faces in 1 of 40. This sort missed its lab check, of segregation energies in metals. Differences between guests' enthalpies in one metal were off by 0.43 eV, or 139% of their measured size. The median of three of our higher-energy boundaries stood for a polycrystal. Ours is the lowest site's energy at 0 K, while a measurement is made hot, and averages over many sites."], "members": [{"member": "Σ13 (31-40)[0001] symmetric tilt boundary", "r²SCAN": -1.22, "PBEsol": -1.13, "RPBE": -1.17}, {"member": "(10-11)[1-210] symmetric tilt boundary"}, {"member": "(11-22)[1-100] symmetric tilt boundary"}, {"member": "(10-13)[1-210] symmetric tilt boundary"}, {"member": "(10-12)[1-210] symmetric tilt boundary"}, {"member": "(11-21)[1-100] symmetric tilt boundary"}, {"member": "(20-21)[1-210] symmetric tilt boundary"}, {"member": "Σ7 (0001) twist boundary"}, {"member": "Σ7 (21-30)[0001] symmetric tilt boundary", "r²SCAN": -1.53, "PBEsol": -1.45, "RPBE": -1.47}, {"member": "(11-23)[1-100] symmetric tilt boundary", "r²SCAN": -1.25, "PBEsol": -1.2, "RPBE": -1.19}, {"member": "(21-31) twin boundary"}, {"member": "(11-24)[1-100] symmetric tilt boundary", "r²SCAN": -1.25, "PBEsol": -1.2, "RPBE": -1.19}]}, {"quantity": "change in the ideal work of separation, in eV for each guest, when the boundary is parted into two free faces, with the guest in its lowest form on or just under either face", "methods_and_checks": ["r²SCAN relaxations, from a learned potential's search, with the other methods as single points on those structures, scaled to their own lattices. They're at 0 K, with one guest in a small periodic cell. In our tests on 14 cases in metals, twice the area moved the lowest segregation energy by 0.04 eV on average (6% of the mean size, and at most 0.20 eV), and the change in the work of separation by 0.05 eV on average (5% of the mean size, and at most 0.39 eV). Harder searches on other potentials found a form over 0.05 eV lower, in the bulk or at the boundary, in none of 40 random cases, and on the faces in 1 of 40. This sort passed its lab check, of the sign of a guest's effect on cohesion in metals. Most of those measurements are loose, and the size of the change is unchecked."], "members": [{"member": "Σ13 (31-40)[0001] symmetric tilt boundary", "note": "In r²SCAN and RPBE, on the faces, the cell without the guest is magnetic, which may be an artefact.", "r²SCAN": -1.35, "PBEsol": -1.34, "RPBE": -1.34}, {"member": "(10-11)[1-210] symmetric tilt boundary", "r²SCAN": -1.83, "PBEsol": -1.75, "RPBE": -1.95}, {"member": "(11-22)[1-100] symmetric tilt boundary", "note": "In r²SCAN, on the faces, the cell without the guest is magnetic, which may be an artefact.", "r²SCAN": -1.91, "PBEsol": -1.86, "RPBE": -1.98}, {"member": "(10-13)[1-210] symmetric tilt boundary", "note": "In r²SCAN, on the faces, the cell without the guest is magnetic, which may be an artefact.", "r²SCAN": -1.65, "PBEsol": -1.63, "RPBE": -1.74}, {"member": "(10-12)[1-210] symmetric tilt boundary", "r²SCAN": -1.87, "PBEsol": -1.84, "RPBE": -1.9}, {"member": "(11-21)[1-100] symmetric tilt boundary", "note": "In r²SCAN, on the faces, the cell without the guest is magnetic, which may be an artefact.", "r²SCAN": -2.0, "PBEsol": -2.01, "RPBE": -2.05}, {"member": "(20-21)[1-210] symmetric tilt boundary", "note": "In r²SCAN, on the faces, the cell without the guest is magnetic, which may be an artefact.", "r²SCAN": -1.2, "PBEsol": -1.15, "RPBE": -1.34}, {"member": "Σ7 (0001) twist boundary", "r²SCAN": -1.16, "PBEsol": -1.08, "RPBE": -1.39}, {"member": "Σ7 (21-30)[0001] symmetric tilt boundary", "note": "In r²SCAN, PBEsol and RPBE, on the faces, the cell without the guest is magnetic, which may be an artefact.", "r²SCAN": -1.09, "PBEsol": -1.09, "RPBE": -1.11}, {"member": "(11-23)[1-100] symmetric tilt boundary", "note": "In r²SCAN, on the faces, the cell without the guest is magnetic, which may be an artefact.", "r²SCAN": -1.35, "PBEsol": -1.37, "RPBE": -1.41}, {"member": "(21-31) twin boundary", "note": "In r²SCAN, on the faces, the cell without the guest is magnetic, which may be an artefact.", "r²SCAN": -1.63, "PBEsol": -1.68, "RPBE": -1.68}, {"member": "(11-24)[1-100] symmetric tilt boundary", "note": "In r²SCAN, on the faces, the cell without the guest is magnetic, which may be an artefact.", "r²SCAN": -1.4, "PBEsol": -1.48, "RPBE": -1.5}], "agreement": {"margin": 0.05, "all methods": {"on_each_member's_sign": {"agree": 12, "disagree": 0}, "on_each_pair's_order": {"agree": 54, "disagree": 0, "too_close_to_tell": 12}}, "PBEsol against r²SCAN": {"on_each_member's_sign": {"agree": 12, "disagree": 0}, "on_each_pair's_order": {"agree": 58, "disagree": 0, "too_close_to_tell": 8}, "mean_difference": 0.0133, "mean_absolute_difference_as_percent_of_the_mean_size": 2.6, "mean_absolute_difference_in_changes_between_members_as_percent_of_their_mean_size": 15.3}, "RPBE against r²SCAN": {"on_each_member's_sign": {"agree": 12, "disagree": 0}, "on_each_pair's_order": {"agree": 55, "disagree": 0, "too_close_to_tell": 11}, "mean_difference": -0.0792, "mean_absolute_difference_as_percent_of_the_mean_size": 5.3, "mean_absolute_difference_in_changes_between_members_as_percent_of_their_mean_size": 18.9}}}]}